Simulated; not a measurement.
{"material": "P-62m CaP(10-10) on Pnnm OsP₂(001)", "family": "junctions of semiconductors and insulators", "design": {"substrate": "OsP2", "film": "CaP", "fit": 1}, "method": "One abrupt interface between two stoichiometric slabs in vacuum, at 0 K, with the film strained to the substrate. Indices are on the axes of each space group's standard setting. Each crystal was relaxed beforehand in r²SCAN+rVV10 in VASP. The learned potential PET-MAD ranked its faces and endings, and with D3 chose the arrangement, and but for magnetic metals and some other magnets set the film's thinning and inner displacements and each slab's far face, which DFT holds as they are. r²SCAN+rVV10 in our DFT code (PAW, 480 eV, dipole correction) relaxed up to 6 Å on each side of the interface, and the same atoms of each slab alone, for up to three pairs of endings. The values are those of the pair with the highest work of separation less the cost of its two cuts, which is the potential's less what the bare slabs gain in DFT. Band edges are those of the unstrained bulk crystals in HSE06, plus any spin–orbit shift from r²SCAN in VASP, lined up by the atoms' potentials in each slab's middle, and followed to the interface along any field there.", "check_against_measurements": {"summary": "The valence offsets were compared with published measurements on 103 pairs, whatever face was measured, and the conduction offsets on 40, many of them derived from measured gaps. They were 0.91 and 0.93 eV off (root mean square). Half of the valence offsets were within 0.38 eV, but 19 missed by over 1 eV, and the worst by 3.9 eV. Sorted afterwards, those with a face that is said to be made neutral by a partly filled plane, or with a warning of a field, did no better than predicting no change, and those with a gap of over 6 eV were about 1.2 eV off. The work and the dipole are unchecked. About a fifth of the library was added after this comparison: most of its magnets, ordered alloys and semimetals, every crystal of over 24 atoms, and those with Pr, Nd or a noble gas.", "properties": {"valence offset": {"bar": "missed, with a mean error in a change of 0.92 eV, against a bar of 0.35 and 1.76 for predicting no change", "least_change_taken_as_resolved": "0.95 eV"}, "conduction offset": {"bar": "missed, with a mean error in a change of 0.70 eV, against a bar of 0.35 and 1.42 for predicting no change", "least_change_taken_as_resolved": "0.95 eV"}}}, "warnings": ["Nothing tests how far the two crystals would react in time, or whether this interface could be grown. Other faces, endings or oxygen contents can give very different values."], "caution": "Some of these results are doubtful; see the notes after them.", "substrate": {"formula": "OsP2", "space_group": "Pnnm", "lattice_lengths_A": [5.088, 5.895, 2.931], "face": "(001)", "cells_in_the_ending": 1, "outer_planes_before_relaxing": "OsP₂, OsP₂ at 1.5 Å, OsP₂ at 2.9 Å", "on_the_relaxed_bare_face": "each element's outermost atom lies at a depth of 0.0 Å for P and 0.1 Å for Os", "hse06_gap_eV": 1.38, "r2scan_rvv10_gap_without_spin_orbit_coupling_eV": 0.92, "spin_orbit_coupling_included": true, "bare_ionisation_energy_eV": 5.7, "bare_electron_affinity_eV": 4.32}, "film": {"formula": "CaP", "space_group": "P-62m", "lattice_lengths_A": [7.626, 7.626, 5.704], "face": "(10-10)", "cells_in_the_ending": 1, "outer_planes_before_relaxing": "CaP₂, Ca at 0.3 Å, Ca₂P₂ at 2.4 Å", "on_the_relaxed_bare_face": "each element's outermost atom lies at a depth of 0.0 Å for Ca and 0.0 Å for P", "note": "The lattice lengths are the unstrained crystal's, and the bare levels the strained film's.", "hse06_gap_eV": 1.03, "r2scan_rvv10_gap_without_spin_orbit_coupling_eV": 0.59, "spin_orbit_coupling_included": false, "bare_ionisation_energy_eV": 3.48, "bare_electron_affinity_eV": 2.45}, "fit": "2 cells of CaP(10-10) on 3 of OsP₂(001), with [0001] along [010], in 90.0 Å² and 240 atoms; the film is strained by +3.3% and +0.1% in the plane and −0.9% along its normal", "values": {"valence_offset_eV": -0.03, "conduction_offset_eV": -0.38, "work_of_separation_J_per_m2": 2.15, "shortest_distance_across_A": 2.25, "interface_dipole_eV": -2.25, "alignment": "between types I and II, as the two valence edges are nearly level"}, "standard_errors": {}, "definitions": {"valence_offset_eV": "The film's valence edge less the substrate's.", "conduction_offset_eV": "The film's conduction edge less the substrate's.", "work_of_separation_J_per_m2": "The energy to part the interface into two relaxed slabs, with the film still strained.", "shortest_distance_across_A": "The shortest distance between an atom of the substrate and one of the film.", "interface_dipole_eV": "How far joining raises the film's levels against the substrate's, from where a common vacuum level puts them."}, "search": ["the learned potential PET-MAD, with D3's dispersion, relaxed 32 placings, and has a work of separation of 2.10 J/m² for this one", "OsP₂ ends, before relaxing and in one cell of its face, in OsP₂, OsP₂ at 1.5 Å, OsP₂ at 2.9 Å", "CaP ends, before relaxing and in one cell of its face, in CaP₂, Ca at 0.3 Å, Ca₂P₂ at 2.4 Å"], "other_endings": [], "bonding": "shortest distance across 2.25 Å (P–P, the film's atom first); contacts within 1.17 times their covalent radii and 0.7 Å of both atoms' shortest: P–P 2.2 per nm² at 2.25 Å, P–Os 2.2 per nm² at 2.30–2.32 Å, Ca–P 8.9 per nm² at 2.71–3.25 Å, Ca–Os 4.4 per nm² at 2.83–3.50 Å", "structure": {"cell_A": [[0.0, 5.895, 0.0], [-15.264, 0.0, 0.0], [0.0, 0.0, 61.44]], "symbols": "Os P P Os P P Os P P Os P P Os P P Os P P Os P P Os P P Os P P Os P P Os P P Os P P Os P P Os P P Os P P Os P P Os P P Os P P Os P P Os P P Os P P Os P P Os P P Os P P Os P P Os P P Os P P Os P P Os P P Os P P Os P P Os P P Os P P Os P P Os P P Os P P Os P P Os P P Os P P Os P P Os P P Os P P Os P P Os P P Os P P Os P P Os P P Os P P Ca P P Ca Ca Ca P P Ca P P Ca Ca P P Ca Ca Ca P P Ca P P Ca Ca P P Ca Ca Ca P P Ca P P Ca Ca P P Ca Ca Ca P P Ca P P Ca Ca P P Ca Ca Ca P P Ca P P Ca Ca P P Ca Ca Ca P P Ca P P Ca Ca P P Ca Ca Ca P P Ca P P Ca Ca P P Ca Ca Ca P P Ca P P Ca", "substrate_atoms": 144, "positions_from_the_learned_potential_A": [[-7.63, 2.95, 6.86], [-8.41, 5.11, 6.84], [-6.86, 0.79, 6.84], [-10.17, 5.89, 8.22], [-5.93, 3.68, 8.15], [-9.33, 2.21, 8.15], [-7.63, 2.95, 9.68], [-8.45, 5.14, 9.67], [-6.81, 0.75, 9.67], [-10.17, 5.89, 11.1], [-5.92, 3.68, 11.12], [-9.34, 2.21, 11.12], [-7.63, 2.95, 12.57], [-8.46, 5.15, 12.57], [-6.8, 0.75, 12.57], [-10.18, 0.0, 14.03], [-5.92, 3.7, 14.03], [-9.35, 2.2, 14.03], [-7.63, 2.95, 15.5], [-8.46, 5.15, 15.5], [-6.8, 0.75, 15.5], [-10.18, 0.0, 16.96], [-5.92, 3.7, 16.96], [-9.35, 2.2, 16.96], [-7.63, 2.95, 18.43], [-8.46, 5.15, 18.43], [-6.8, 0.75, 18.43], [-10.18, 0.0, 19.9], [-5.92, 3.7, 19.9], [-9.35, 2.2, 19.9], [-7.63, 2.95, 21.36], [-8.46, 5.15, 21.36], [-6.8, 0.75, 21.36], [-10.18, 0.0, 22.83], [-5.92, 3.7, 22.83], [-9.35, 2.2, 22.83], [-7.63, 2.95, 24.3], [-8.46, 5.16, 24.3], [-6.79, 0.74, 24.31], [-10.16, 5.88, 25.73], [-5.92, 3.7, 25.78], [-9.34, 2.19, 25.77], [-7.65, 2.95, 27.27], [-8.52, 5.17, 27.35], [-6.8, 0.71, 27.35], [-10.35, 0.03, 28.62], [-5.9, 3.76, 28.62], [-9.41, 2.14, 28.67], [-2.54, 2.95, 6.86], [-3.32, 5.11, 6.84], [-1.77, 0.79, 6.84], [-5.08, 5.89, 8.22], [-0.84, 3.68, 8.15], [-4.24, 2.21, 8.15], [-2.54, 2.95, 9.68], [-3.36, 5.14, 9.67], [-1.72, 0.75, 9.67], [-5.09, 5.89, 11.1], [-0.83, 3.68, 11.12], [-4.26, 2.21, 11.12], [-2.54, 2.95, 12.57], [-3.37, 5.15, 12.57], [-1.72, 0.75, 12.57], [-5.09, 0.0, 14.03], [-0.83, 3.7, 14.03], [-4.26, 2.2, 14.03], [-2.54, 2.95, 15.5], [-3.37, 5.15, 15.5], [-1.72, 0.75, 15.5], [-5.09, 0.0, 16.96], [-0.83, 3.7, 16.96], [-4.26, 2.2, 16.96], [-2.54, 2.95, 18.43], [-3.37, 5.15, 18.43], [-1.72, 0.75, 18.43], [-5.09, 0.0, 19.9], [-0.83, 3.7, 19.9], [-4.26, 2.2, 19.9], [-2.54, 2.95, 21.36], [-3.37, 5.15, 21.36], [-1.72, 0.75, 21.36], [-5.09, 0.0, 22.83], [-0.83, 3.7, 22.83], [-4.26, 2.2, 22.83], [-2.56, 2.95, 24.28], [-3.4, 5.16, 24.3], [-1.73, 0.74, 24.27], [-5.09, 0.01, 25.74], [-0.83, 3.7, 25.68], [-4.27, 2.21, 25.76], [-2.53, 2.96, 27.15], [-3.36, 5.16, 27.28], [-1.67, 0.73, 27.27], [-5.04, 5.88, 28.66], [-0.68, 3.71, 28.46], [-4.23, 2.27, 28.67], [-12.72, 2.95, 6.86], [-13.5, 5.11, 6.84], [-11.94, 0.79, 6.84], [-15.26, 5.89, 8.22], [-11.02, 3.68, 8.15], [-14.42, 2.21, 8.15], [-12.72, 2.95, 9.68], [-13.54, 5.14, 9.67], [-11.9, 0.75, 9.67], [-15.26, 5.89, 11.1], [-11.01, 3.68, 11.12], [-14.43, 2.21, 11.12], [-12.72, 2.95, 12.57], [-13.55, 5.15, 12.57], [-11.89, 0.75, 12.57], [0.0, 0.0, 14.03], [-11.0, 3.7, 14.03], [-14.44, 2.2, 14.03], [-12.72, 2.95, 15.5], [-13.55, 5.15, 15.5], [-11.89, 0.75, 15.5], [0.0, 0.0, 16.96], [-11.0, 3.7, 16.96], [-14.44, 2.2, 16.96], [-12.72, 2.95, 18.43], [-13.55, 5.15, 18.43], [-11.89, 0.75, 18.43], [0.0, 0.0, 19.9], [-11.0, 3.7, 19.9], [-14.44, 2.2, 19.9], [-12.72, 2.95, 21.36], [-13.55, 5.15, 21.36], [-11.89, 0.75, 21.36], [0.0, 0.0, 22.83], [-11.0, 3.7, 22.83], [-14.44, 2.2, 22.83], [-12.71, 2.95, 24.26], [-13.54, 5.16, 24.26], [-11.87, 0.74, 24.28], [-0.01, 5.89, 25.66], [-10.98, 3.68, 25.73], [-14.45, 2.2, 25.67], [-12.72, 2.94, 27.08], [-13.56, 5.14, 27.18], [-11.91, 0.74, 27.16], [-15.21, 5.89, 28.53], [-11.15, 3.61, 28.74], [-14.47, 2.13, 28.39], [-13.4, 4.45, 54.6], [-0.19, 0.39, 54.59], [-0.18, 2.61, 54.6], [-10.3, 1.51, 54.31], [-13.99, 1.5, 52.41], [-8.92, 4.45, 52.49], [-11.67, 5.59, 52.54], [-11.66, 3.32, 52.53], [-10.51, 1.51, 50.45], [-7.9, 0.34, 50.3], [-7.88, 2.67, 50.3], [-13.08, 4.45, 50.13], [-9.26, 4.45, 48.29], [-11.71, 0.34, 48.12], [-11.7, 2.67, 48.11], [-14.34, 1.51, 47.93], [-10.22, 1.49, 45.93], [-12.78, 4.45, 45.93], [-0.23, 5.58, 45.93], [-0.28, 3.32, 45.93], [-14.34, 1.51, 43.93], [-11.71, 0.34, 43.75], [-11.7, 2.67, 43.75], [-9.26, 4.45, 43.58], [-13.07, 4.45, 41.74], [-0.26, 0.34, 41.57], [-0.25, 2.67, 41.56], [-10.53, 1.51, 41.39], [-14.04, 1.49, 39.38], [-8.96, 4.45, 39.38], [-11.68, 5.58, 39.38], [-11.73, 3.32, 39.38], [-10.53, 1.51, 37.38], [-7.9, 0.34, 37.2], [-7.88, 2.67, 37.2], [-13.08, 4.45, 37.03], [-9.25, 4.45, 35.19], [-11.68, 0.36, 34.99], [-11.68, 2.69, 34.99], [-14.3, 1.53, 34.91], [-10.12, 1.5, 32.84], [-12.75, 4.52, 32.84], [-7.87, 5.57, 32.82], [-7.83, 3.29, 32.86], [-14.28, 1.54, 31.11], [-11.63, 0.57, 30.52], [-11.66, 2.82, 30.77], [-8.88, 4.31, 30.45], [-5.77, 4.45, 54.6], [-7.82, 0.39, 54.59], [-7.82, 2.61, 54.6], [-2.67, 1.51, 54.31], [-6.36, 1.5, 52.41], [-1.29, 4.45, 52.49], [-4.04, 5.59, 52.54], [-4.03, 3.32, 52.53], [-2.88, 1.51, 50.45], [-0.26, 0.34, 50.3], [-0.25, 2.67, 50.3], [-5.44, 4.45, 50.13], [-1.63, 4.45, 48.29], [-4.08, 0.34, 48.12], [-4.06, 2.67, 48.11], [-6.71, 1.51, 47.93], [-2.59, 1.49, 45.93], [-5.15, 4.45, 45.93], [-7.86, 5.58, 45.93], [-7.91, 3.32, 45.93], [-6.71, 1.51, 43.93], [-4.08, 0.34, 43.75], [-4.07, 2.67, 43.75], [-1.63, 4.45, 43.58], [-5.44, 4.45, 41.74], [-7.9, 0.34, 41.57], [-7.88, 2.67, 41.56], [-2.9, 1.51, 41.39], [-6.41, 1.49, 39.38], [-1.33, 4.45, 39.38], [-4.05, 5.58, 39.38], [-4.09, 3.32, 39.38], [-2.9, 1.51, 37.38], [-0.26, 0.34, 37.2], [-0.25, 2.67, 37.2], [-5.44, 4.45, 37.03], [-1.65, 4.45, 35.26], [-4.08, 0.33, 35.05], [-4.08, 2.66, 35.04], [-6.7, 1.48, 34.84], [-2.51, 1.49, 32.99], [-5.23, 4.43, 32.93], [-0.24, 5.6, 32.95], [-0.26, 3.35, 32.94], [-6.91, 1.54, 30.55], [-4.28, 0.31, 30.89], [-4.1, 2.53, 30.89], [-1.93, 4.54, 30.77]], "relaxed_positions_A": [[-7.63, 2.95, 6.86], [-8.41, 5.11, 6.84], [-6.86, 0.79, 6.84], [-10.17, 5.89, 8.22], [-5.93, 3.68, 8.15], [-9.33, 2.21, 8.15], [-7.63, 2.95, 9.68], [-8.45, 5.14, 9.67], [-6.81, 0.75, 9.67], [-10.17, 5.89, 11.1], [-5.92, 3.68, 11.12], [-9.34, 2.21, 11.12], [-7.63, 2.95, 12.57], [-8.46, 5.15, 12.57], [-6.8, 0.75, 12.57], [-10.18, 0.0, 14.03], [-5.92, 3.7, 14.03], [-9.35, 2.2, 14.03], [-7.63, 2.95, 15.5], [-8.46, 5.15, 15.5], [-6.8, 0.75, 15.5], [-10.18, 0.0, 16.96], [-5.92, 3.7, 16.96], [-9.35, 2.2, 16.96], [-7.63, 2.95, 18.43], [-8.46, 5.15, 18.43], [-6.8, 0.75, 18.43], [-10.18, 0.0, 19.9], [-5.92, 3.7, 19.9], [-9.35, 2.2, 19.9], [-7.63, 2.95, 21.36], [-8.46, 5.15, 21.36], [-6.8, 0.75, 21.36], [-10.18, 0.0, 22.83], [-5.92, 3.7, 22.83], [-9.35, 2.2, 22.83], [-7.62, 2.95, 24.33], [-8.45, 5.15, 24.32], [-6.8, 0.75, 24.32], [-10.15, 5.88, 25.76], [-5.94, 3.7, 25.8], [-9.33, 2.18, 25.78], [-7.66, 2.94, 27.35], [-8.52, 5.16, 27.39], [-6.8, 0.71, 27.37], [-10.35, 0.03, 28.69], [-5.92, 3.75, 28.69], [-9.41, 2.13, 28.71], [-2.54, 2.95, 6.86], [-3.32, 5.11, 6.84], [-1.77, 0.79, 6.84], [-5.08, 5.89, 8.22], [-0.84, 3.68, 8.15], [-4.24, 2.21, 8.15], [-2.54, 2.95, 9.68], [-3.36, 5.14, 9.67], [-1.72, 0.75, 9.67], [-5.09, 5.89, 11.1], [-0.83, 3.68, 11.12], [-4.26, 2.21, 11.12], [-2.54, 2.95, 12.57], [-3.37, 5.15, 12.57], [-1.72, 0.75, 12.57], [-5.09, 0.0, 14.03], [-0.83, 3.7, 14.03], [-4.26, 2.2, 14.03], [-2.54, 2.95, 15.5], [-3.37, 5.15, 15.5], [-1.72, 0.75, 15.5], [-5.09, 0.0, 16.96], [-0.83, 3.7, 16.96], [-4.26, 2.2, 16.96], [-2.54, 2.95, 18.43], [-3.37, 5.15, 18.43], [-1.72, 0.75, 18.43], [-5.09, 0.0, 19.9], [-0.83, 3.7, 19.9], [-4.26, 2.2, 19.9], [-2.54, 2.95, 21.36], [-3.37, 5.15, 21.36], [-1.72, 0.75, 21.36], [-5.09, 0.0, 22.83], [-0.83, 3.7, 22.83], [-4.26, 2.2, 22.83], [-2.57, 2.95, 24.31], [-3.39, 5.15, 24.32], [-1.73, 0.74, 24.3], [-5.11, 0.01, 25.78], [-0.84, 3.71, 25.72], [-4.27, 2.21, 25.79], [-2.54, 2.96, 27.23], [-3.38, 5.15, 27.29], [-1.71, 0.74, 27.34], [-5.02, 5.88, 28.73], [-0.67, 3.7, 28.5], [-4.26, 2.27, 28.72], [-12.72, 2.95, 6.86], [-13.5, 5.11, 6.84], [-11.94, 0.79, 6.84], [-15.26, 5.89, 8.22], [-11.02, 3.68, 8.15], [-14.42, 2.21, 8.15], [-12.72, 2.95, 9.68], [-13.54, 5.14, 9.67], [-11.9, 0.75, 9.67], [-15.26, 5.89, 11.1], [-11.01, 3.68, 11.12], [-14.43, 2.21, 11.12], [-12.72, 2.95, 12.57], [-13.55, 5.15, 12.57], [-11.89, 0.75, 12.57], [0.0, 0.0, 14.03], [-11.0, 3.7, 14.03], [-14.44, 2.2, 14.03], [-12.72, 2.95, 15.5], [-13.55, 5.15, 15.5], [-11.89, 0.75, 15.5], [0.0, 0.0, 16.96], [-11.0, 3.7, 16.96], [-14.44, 2.2, 16.96], [-12.72, 2.95, 18.43], [-13.55, 5.15, 18.43], [-11.89, 0.75, 18.43], [0.0, 0.0, 19.9], [-11.0, 3.7, 19.9], [-14.44, 2.2, 19.9], [-12.72, 2.95, 21.36], [-13.55, 5.15, 21.36], [-11.89, 0.75, 21.36], [0.0, 0.0, 22.83], [-11.0, 3.7, 22.83], [-14.44, 2.2, 22.83], [-12.71, 2.95, 24.28], [-13.54, 5.15, 24.29], [-11.87, 0.74, 24.3], [-0.01, 5.89, 25.71], [-10.96, 3.68, 25.75], [-14.45, 2.19, 25.69], [-12.7, 2.94, 27.12], [-13.54, 5.13, 27.22], [-11.9, 0.75, 27.2], [-15.22, 5.89, 28.57], [-11.15, 3.63, 28.79], [-14.44, 2.13, 28.39], [-13.42, 4.45, 54.65], [-0.21, 0.39, 54.64], [-0.21, 2.61, 54.65], [-10.33, 1.5, 54.36], [-14.02, 1.5, 52.46], [-8.94, 4.45, 52.54], [-11.69, 5.59, 52.58], [-11.69, 3.32, 52.58], [-10.53, 1.51, 50.5], [-7.92, 0.34, 50.34], [-7.9, 2.67, 50.34], [-13.1, 4.45, 50.17], [-9.28, 4.45, 48.33], [-11.74, 0.34, 48.16], [-11.72, 2.67, 48.16], [-14.37, 1.51, 47.98], [-10.25, 1.49, 45.98], [-12.8, 4.45, 45.98], [-0.25, 5.58, 45.98], [-0.3, 3.32, 45.98], [-14.37, 1.51, 43.98], [-11.74, 0.34, 43.8], [-11.72, 2.67, 43.8], [-9.28, 4.45, 43.62], [-13.1, 4.45, 41.79], [-0.29, 0.34, 41.62], [-0.27, 2.67, 41.61], [-10.55, 1.51, 41.43], [-14.06, 1.49, 39.43], [-8.99, 4.45, 39.43], [-11.7, 5.58, 39.43], [-11.75, 3.32, 39.43], [-10.55, 1.51, 37.43], [-7.92, 0.34, 37.25], [-7.9, 2.67, 37.25], [-13.1, 4.45, 37.08], [-9.28, 4.45, 35.21], [-11.72, 0.36, 35.03], [-11.72, 2.68, 35.03], [-14.36, 1.53, 34.92], [-10.16, 1.5, 32.85], [-12.8, 4.53, 32.83], [-7.9, 5.56, 32.86], [-7.86, 3.29, 32.91], [-14.37, 1.55, 31.13], [-11.67, 0.57, 30.53], [-11.72, 2.8, 30.81], [-8.89, 4.29, 30.47], [-5.79, 4.45, 54.65], [-7.84, 0.39, 54.64], [-7.84, 2.61, 54.65], [-2.7, 1.5, 54.36], [-6.39, 1.5, 52.46], [-1.31, 4.45, 52.54], [-4.06, 5.59, 52.58], [-4.06, 3.32, 52.58], [-2.9, 1.51, 50.5], [-0.29, 0.34, 50.34], [-0.27, 2.67, 50.34], [-5.47, 4.45, 50.17], [-1.65, 4.45, 48.33], [-4.1, 0.34, 48.16], [-4.09, 2.67, 48.16], [-6.73, 1.51, 47.98], [-2.61, 1.49, 45.98], [-5.17, 4.45, 45.98], [-7.89, 5.58, 45.98], [-7.93, 3.32, 45.98], [-6.73, 1.51, 43.98], [-4.1, 0.34, 43.8], [-4.09, 2.67, 43.8], [-1.65, 4.45, 43.62], [-5.47, 4.45, 41.79], [-7.92, 0.34, 41.62], [-7.9, 2.67, 41.61], [-2.92, 1.51, 41.43], [-6.43, 1.49, 39.43], [-1.35, 4.45, 39.43], [-4.07, 5.58, 39.43], [-4.12, 3.32, 39.43], [-2.92, 1.51, 37.43], [-0.29, 0.34, 37.25], [-0.27, 2.67, 37.25], [-5.47, 4.45, 37.08], [-1.68, 4.45, 35.29], [-4.11, 0.33, 35.11], [-4.11, 2.65, 35.09], [-6.74, 1.48, 34.87], [-2.57, 1.49, 33.0], [-5.26, 4.42, 32.96], [-0.31, 5.59, 32.96], [-0.33, 3.37, 32.95], [-6.98, 1.59, 30.5], [-4.36, 0.33, 30.9], [-4.16, 2.55, 30.95], [-2.03, 4.55, 30.68]], "largest_force_eV_per_A": 0.063}, "notes_on_the_results": {"warnings": ["Alone, the slab of OsP₂ has states deep in its gap, as a face that isn't fully reconstructed does. Its bare levels, the dipole and the work may therefore be far from a real surface's, and so may the line-up where the crystals hardly bond.", "The joined cell has next to no gap in r²SCAN, so the offsets depend on how the states there are filled."]}, "run_times": ["structure search with the learned potential PET-MAD and D3 (240 atoms): 511 s on 16 vCPUs (AMD EPYC).", "r²SCAN+rVV10 potentials and edges of a bulk crystal in our DFT code, 2 runs (6 to 12 atoms): 6 to 11 s each on 16 vCPUs (AMD EPYC).", "HSE06 band edges of a bulk crystal in our DFT code, 2 runs (6 to 12 atoms): 7 to 13 s each on 16 vCPUs (AMD EPYC).", "r²SCAN+rVV10 relaxation of a slab in our DFT code (240 atoms): 1,192 s on 60 vCPUs (Intel Xeon).", "r²SCAN+rVV10 single point of a slab in our DFT code (240 atoms): 294 s on 60 vCPUs (Intel Xeon).", "r²SCAN+rVV10 relaxation of a slab in our DFT code, 2 runs (96 to 144 atoms): 138 to 421 s each on 16 vCPUs (AMD EPYC).", "r²SCAN+rVV10 single point of a slab in our DFT code, 2 runs (96 to 144 atoms): 70 to 161 s each on 16 vCPUs (AMD EPYC, Intel Xeon)."]}